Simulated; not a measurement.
{"series": "Adsorption of the hydrides of Si, P, S and Cl on Si₀.₅Ge₀.₅(100), with OH on each dimer's Si and H on its Ge, on alternate sides of the row, beyond DFT", "what_changes": "the element", "about": "These values are gathered from the members' own records, and the series may have further members that aren't given here. A pair of members is compared in the methods that have both. The methods disagree on it if two put it in opposite orders, each by more than any stated margin, and it's otherwise too close to tell if one is within that margin. Signs are counted likewise. A percentage is null where the mean size is within the margin. Agreement between methods doesn't show that they're right.", "quantities": [{"quantity": "adsorption energy, in eV", "methods_and_checks": ["Plane-wave PAW DFT, with one adsorbate in a periodic slab's cell. A learned potential proposed the poses, r²SCAN+rVV10 relaxed the best, and the other functionals took its lowest structure, which they relaxed again on metals and left as it was elsewhere, so another form may be lower in them. Each value is for the lowest structure found in which the adsorbate stays whole, counted from the clean slab and the free adsorbate, and is negative for binding. A member that reacted in every start, or in effect in its lowest structure, is missing. Reactions weren't searched for and no barrier was calculated, so a member with no remark on a lower product may be only metastable too. Members can also differ in their cell, as each one's coverage shows, and unlike surfaces in their slab's thickness and in how fully they're ended. The methods beyond DFT are single points on r²SCAN+rVV10's structures. The RPA takes the whole slab and PBEsol's orbitals, and rSE adds renormalised single excitations. A CCSD(T)-corrected value is RPA+rSE's on the slab, or failing that r²SCAN+rVV10's, plus CCSD(T)'s difference from it on a capped cluster."], "members": [{"member": "SiH4", "note": "0.8 per nm²; no bond to the surface; in r²SCAN+rVV10 its class is unchecked against measurements; in RPA+rSE its class is unchecked against measurements", "RPA+rSE": -0.31, "RPA": -0.22, "r²SCAN+rVV10": -0.29, "rev-vdW-DF2": -0.27, "RPBE-D3": -0.24, "HSE06-D3": -0.37, "ωB97M-V": -0.35}, {"member": "H2S", "note": "0.8 per nm²; hydrogen-bonded; in r²SCAN+rVV10 its class is unchecked against measurements; in RPA+rSE its class is unchecked against measurements", "RPA+rSE": -0.43, "RPA": -0.35, "r²SCAN+rVV10": -0.44, "rev-vdW-DF2": -0.43, "RPBE-D3": -0.41, "HSE06-D3": -0.49, "ωB97M-V": -0.4}, {"member": "HCl", "note": "0.8 per nm²; hydrogen-bonded; in r²SCAN+rVV10 its class is unchecked against measurements; in RPA+rSE its class is unchecked against measurements", "RPA+rSE": -0.44, "RPA": -0.36, "r²SCAN+rVV10": -0.49, "rev-vdW-DF2": -0.48, "RPBE-D3": -0.43, "HSE06-D3": -0.52, "ωB97M-V": -0.44}], "agreement": {"margin": 0.05, "all methods": {"on_each_member's_sign": {"agree": 3, "disagree": 0}, "on_each_pair's_order": {"agree": 1, "disagree": 0, "too_close_to_tell": 2}}, "RPA against RPA+rSE": {"on_each_member's_sign": {"agree": 3, "disagree": 0}, "on_each_pair's_order": {"agree": 2, "disagree": 0, "too_close_to_tell": 1}, "mean_difference": 0.0833, "mean_absolute_difference_as_percent_of_the_mean_size": 21.2, "mean_absolute_difference_in_changes_between_members_as_percent_of_their_mean_size": 7.7}, "r²SCAN+rVV10 against RPA+rSE": {"on_each_member's_sign": {"agree": 3, "disagree": 0}, "on_each_pair's_order": {"agree": 2, "disagree": 0, "too_close_to_tell": 1}, "mean_difference": -0.0133, "mean_absolute_difference_as_percent_of_the_mean_size": 6.8, "mean_absolute_difference_in_changes_between_members_as_percent_of_their_mean_size": 53.8}, "rev-vdW-DF2 against RPA+rSE": {"on_each_member's_sign": {"agree": 3, "disagree": 0}, "on_each_pair's_order": {"agree": 2, "disagree": 0, "too_close_to_tell": 1}, "mean_difference": 0.0, "mean_absolute_difference_as_percent_of_the_mean_size": 6.8, "mean_absolute_difference_in_changes_between_members_as_percent_of_their_mean_size": 61.5}, "RPBE-D3 against RPA+rSE": {"on_each_member's_sign": {"agree": 3, "disagree": 0}, "on_each_pair's_order": {"agree": 2, "disagree": 0, "too_close_to_tell": 1}, "mean_difference": 0.0333, "mean_absolute_difference_as_percent_of_the_mean_size": 8.5, "mean_absolute_difference_in_changes_between_members_as_percent_of_their_mean_size": 46.2}, "HSE06-D3 against RPA+rSE": {"on_each_member's_sign": {"agree": 3, "disagree": 0}, "on_each_pair's_order": {"agree": 2, "disagree": 0, "too_close_to_tell": 1}, "mean_difference": -0.0667, "mean_absolute_difference_as_percent_of_the_mean_size": 16.9, "mean_absolute_difference_in_changes_between_members_as_percent_of_their_mean_size": 15.4}, "ωB97M-V against RPA+rSE": {"on_each_member's_sign": {"agree": 3, "disagree": 0}, "on_each_pair's_order": {"agree": 1, "disagree": 0, "too_close_to_tell": 2}, "mean_difference": -0.00333, "mean_absolute_difference_as_percent_of_the_mean_size": 5.9, "mean_absolute_difference_in_changes_between_members_as_percent_of_their_mean_size": 53.8}}}]}